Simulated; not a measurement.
{"series": "Single impacts of Xe at 25 eV on Si(100)-(2×1), with one Br on each dimer atom, along the normal", "what_changes": "the aim", "about": "These values are gathered from the members' own records, and the series may have further members that aren't given here. A pair of members is compared in the methods that have both. The methods disagree on it if two put it in opposite orders, each by more than any stated margin, and it's otherwise too close to tell if one is within that margin. Signs are counted likewise. A percentage is null where the mean size is within the margin. Agreement between methods doesn't show that they're right.", "quantities": [{"quantity": "the share of its energy that the projectile takes away, in %", "methods_and_checks": ["Each value is from one trajectory of a neutral atom into a slab at rest, by Born–Oppenheimer dynamics in VASP in the functional that is named. It hasn't been checked against measurements. The periodic cells are small, which can change what leaves and the damage. Such cells were tested against much larger ones with Ar, on a learned potential. Where either cell lost an atom off its top, both lost as many in about 70%. The counts of broken bonds differed by 28% of their mean. Bonds are judged by distance."], "members": [{"member": "a point 0.1 Å from the highest Si atom", "note": "In r²SCAN: The Xe is reflected, and keeps 1.75 eV (7.0% of its energy). Nothing else leaves within 699 fs. Once relaxed, atoms of the slab that have moved by over 1 Å: 1 Si and 1 Br (the deepest began 4.0 Å beneath the host's top). The furthest move is 9.05 Å. Bonds between its remaining atoms that are broken: 1 Si–Br and 1 Si–Si. New ones: 4 Si–Br (2.26 to 2.84 Å).", "r²SCAN": 7.0}, {"member": "point 1 of an evenly scattered sequence", "note": "In r²SCAN: The Xe is reflected, and keeps 2.49 eV (10.0% of its energy). Nothing else leaves within 559 fs. Once relaxed, atoms of the slab that have moved by over 1 Å: 1 Br (it began 2.1 Å above the host's top). The furthest move is 4.01 Å. Bonds between its remaining atoms that are broken: 1 Si–Si and 1 Si–Br. New ones: 2 Si–Br (2.31 to 2.36 Å).", "r²SCAN": 10.0}]}, {"quantity": "the projectile's greatest depth beneath the host's highest atom, in Å", "methods_and_checks": ["Each value is from one trajectory of a neutral atom into a slab at rest, by Born–Oppenheimer dynamics in VASP in the functional that is named. It hasn't been checked against measurements."], "members": [{"member": "a point 0.1 Å from the highest Si atom", "r²SCAN": -1.52}, {"member": "point 1 of an evenly scattered sequence", "r²SCAN": -1.02}]}, {"quantity": "the greatest kinetic energy of any of the slab's atoms, in eV", "methods_and_checks": ["Each value is from one trajectory of a neutral atom into a slab at rest, by Born–Oppenheimer dynamics in VASP in the functional that is named. It hasn't been checked against measurements."], "members": [{"member": "a point 0.1 Å from the highest Si atom", "r²SCAN": 15.56}, {"member": "point 1 of an evenly scattered sequence", "r²SCAN": 13.88}]}, {"quantity": "the potential energy at the step with the greatest force on the projectile, in eV", "methods_and_checks": ["Single points in VASP on structures from one r²SCAN trajectory for each member, counted from the slab at rest and the projectile far away. All the methods share those structures, and what an impact leaves is partly chance, so their agreement doesn't make a jump between members a trend. No such energy has been checked against a measurement."], "members": [{"member": "a point 0.1 Å from the highest Si atom", "r²SCAN": 9.86, "r²SCAN+rVV10": 9.67, "PBEsol": 9.04, "RPBE": 10.04}, {"member": "point 1 of an evenly scattered sequence", "r²SCAN": 9.26, "r²SCAN+rVV10": 9.06, "PBEsol": 8.44, "RPBE": 9.46}], "agreement": {"margin": 0.2, "all methods": {"on_each_member's_sign": {"agree": 2, "disagree": 0}, "on_each_pair's_order": {"agree": 1, "disagree": 0}}, "r²SCAN+rVV10 against r²SCAN": {"on_each_member's_sign": {"agree": 2, "disagree": 0}, "on_each_pair's_order": {"agree": 1, "disagree": 0}, "mean_difference": -0.195, "mean_absolute_difference_as_percent_of_the_mean_size": 2.0, "mean_absolute_difference_in_changes_between_members_as_percent_of_their_mean_size": 1.7}, "PBEsol against r²SCAN": {"on_each_member's_sign": {"agree": 2, "disagree": 0}, "on_each_pair's_order": {"agree": 1, "disagree": 0}, "mean_difference": -0.82, "mean_absolute_difference_as_percent_of_the_mean_size": 8.6, "mean_absolute_difference_in_changes_between_members_as_percent_of_their_mean_size": 0.0}, "RPBE against r²SCAN": {"on_each_member's_sign": {"agree": 2, "disagree": 0}, "on_each_pair's_order": {"agree": 1, "disagree": 0}, "mean_difference": 0.19, "mean_absolute_difference_as_percent_of_the_mean_size": 2.0, "mean_absolute_difference_in_changes_between_members_as_percent_of_their_mean_size": 3.3}}}, {"quantity": "the lasting energy of the relaxed slab and of all that left it, in eV", "methods_and_checks": ["Single points in VASP on structures from one r²SCAN trajectory for each member, counted from the slab at rest and the projectile far away. All the methods share those structures, and what an impact leaves is partly chance, so their agreement doesn't make a jump between members a trend. No such energy has been checked against a measurement. The periodic cells are small, which can change what leaves and the damage. Such cells were tested against much larger ones with Ar, on a learned potential. Where either cell lost an atom off its top, both lost as many in about 70%. The counts of broken bonds differed by 28% of their mean. Bonds are judged by distance."], "members": [{"member": "a point 0.1 Å from the highest Si atom", "note": "One k-point couples the damage to its periodic images, so each method's value includes +0.28 eV, by which a shifted 2×2 mesh changes r²SCAN's on the same structures.", "r²SCAN": 5.91, "r²SCAN+rVV10": 5.81, "PBEsol": 4.89, "RPBE": 5.62}, {"member": "point 1 of an evenly scattered sequence", "note": "One k-point couples the damage to its periodic images, so each method's value includes +0.21 eV, by which a shifted 2×2 mesh changes r²SCAN's on the same structures.", "r²SCAN": 3.61, "r²SCAN+rVV10": 3.54, "PBEsol": 3.05, "RPBE": 3.65}], "agreement": {"margin": 0.3, "all methods": {"on_each_member's_sign": {"agree": 2, "disagree": 0}, "on_each_pair's_order": {"agree": 1, "disagree": 0}}, "r²SCAN+rVV10 against r²SCAN": {"on_each_member's_sign": {"agree": 2, "disagree": 0}, "on_each_pair's_order": {"agree": 1, "disagree": 0}, "mean_difference": -0.085, "mean_absolute_difference_as_percent_of_the_mean_size": 1.8, "mean_absolute_difference_in_changes_between_members_as_percent_of_their_mean_size": 1.3}, "PBEsol against r²SCAN": {"on_each_member's_sign": {"agree": 2, "disagree": 0}, "on_each_pair's_order": {"agree": 1, "disagree": 0}, "mean_difference": -0.79, "mean_absolute_difference_as_percent_of_the_mean_size": 16.6, "mean_absolute_difference_in_changes_between_members_as_percent_of_their_mean_size": 20.0}, "RPBE against r²SCAN": {"on_each_member's_sign": {"agree": 2, "disagree": 0}, "on_each_pair's_order": {"agree": 1, "disagree": 0}, "mean_difference": -0.125, "mean_absolute_difference_as_percent_of_the_mean_size": 3.5, "mean_absolute_difference_in_changes_between_members_as_percent_of_their_mean_size": 14.3}}}]}